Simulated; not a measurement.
{"formula": "HfVAl", "space_group": "Amm2", "property": "magnetic ground state among collinear orders", "method": {"name": "r²SCAN", "program": "dft", "known_error": "On metals of V to Ni other than oxides and halides in our tests, it told rightly whether a magnet has a net moment or is an antiferromagnet in 82 of 96, made strong magnets' net moments 14% too large on average, and gave moments to 13 of 22 that have no magnetic order. Its competing phases and elements may have used any of our builds. Put on one zero, their energies agreed within 0.13 meV per atom in nine of ten, but about one magnetic run in fifty ended in another state."}, "notes": ["The moments are spins alone, and a site's is that within a sphere whose radius is about 0.4 of its atom's shortest bond.", "A label such as Hf1 counts that element's sites, in the structure's order.", "The values with spin–orbit coupling rest on a further run, with no atom moved and the spins started along c. All the others leave it out.", "Plain r²SCAN's moments in the antiferromagnetic metals that we tested were about right where the measured ones are large, but 1 to 2 μB too high where those are about 2 μB or less. Plain r²SCAN also gives moments, small or large, to many metals that have no magnetic order.", "r²SCAN's large moments on V made several metals' volumes over 5% too large in our tests."], "caution": "Some of these results are doubtful; see the notes after them.", "structure": {"cell": {"a": 8.597, "b": 5.282, "c": 9.067}, "sites": [["Hf", "4c", 0.1817, 0, 0], ["Hf", "4c", 0.3089, 0, 0.336], ["V", "2a", 0, 0, 0.4943], ["V", "2b", 0.5, 0, 0.8379], ["V", "4d", 0, 0.2276, 0.2545], ["Al", "4c", 0.2445, 0, 0.6712], ["Al", "4e", 0.5, 0.2442, 0.0829]], "relaxed_in": "r²SCAN", "starting_structure": "a guess, made by putting other elements into another crystal's structure, and relaxing or resizing it with learned potentials"}, "values": {"magnetic_order": "antiferromagnetic", "kind_of_order_is_decided_in_this_method": true, "net_moment_μB_per_formula_unit": 0.0, "site_moments_μB": {"Hf1": [0.1, -0.1], "Hf2": [0.27, -0.27], "V1": [0.86, -0.86], "V2": [1.94, -1.94], "V3": [0.84, -0.84]}, "with_spin_orbit": {"sizes_of_spin_moments_μB": {"Hf": {"from": 0.1, "to": 0.26}, "V": {"from": 0.84, "to": 1.93}}}, "without_it_on_the_same_k_points": {"sizes_of_spin_moments_μB": {"Hf": {"from": 0.1, "to": 0.27}, "V": {"from": 0.85, "to": 1.94}}}, "list_of_orders": [{"order": "the ground state's order (spins opposed in none of the V1–V3 pairs at 2.51 Å, all at 2.73 Å and none of the V2–V3 pairs at 4.60 Å)", "energy_meV_per_magnetic_atom": -21}, {"order": "spins opposed in all of the V1–V3 pairs at 2.51 Å, none at 2.73 Å and half of the V2–V3 pairs at 4.60 Å", "energy_meV_per_magnetic_atom": -0.6}, {"order": "spins opposed in all of the V1–V3 pairs at 2.51 Å, all at 2.73 Å and none of the V2–V3 pairs at 4.60 Å", "energy_meV_per_magnetic_atom": 0}]}, "ground_state": {"method": "r²SCAN", "program": "dft", "energy_above_hull_meV_per_atom": 35}, "notes_on_the_results": {"notes": ["By their coarse meshes of k-points, the list's energies can be several meV off.", "Spins are parallel out to 2.48 Å, and opposed in all of the V1–V3 pairs at 2.76 Å and in none of the V3–V3 pairs at 2.88 Å.", "This is the lowest state found from 15 collinear starts. The list's distances and energies, per V, are from rougher runs with fewer k-points, on the structure relaxed from parallel spins. With the two compared states relaxed and with the full k-points, this state lies 27 meV per V below the state that parallel spins led to. Some spins of a parallel start turned over by themselves, so there is no relaxed parallel state to compare with. The list leaves out further states, from +22 up."]}}